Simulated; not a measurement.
{"formula": "Sc12Ni6Cu", "space_group": "Im-3", "property": "a calculation that gave no result", "of": {"calculation": "magnetocrystalline anisotropy", "settings": {"functional": "r2SCAN", "self-consistent": false}}, "method": {"name": "magnetocrystalline anisotropy, for the crystal as relaxed in r²SCAN", "program": "dft"}, "caution": "The crystal's structure or ground state is in some doubt; see the notes after the results.", "structure": {"cell": {"a": 8.93}, "sites": [["Sc", "24g", 0, 0.1858, 0.295], ["Ni", "12e", 0.1316, 0, 0.5], ["Cu", "2a", 0, 0, 0]], "relaxed_in": "r²SCAN", "starting_structure": "a guess, made by putting other elements into a known structure and scaling its cell"}, "ground_state": {"method": "r²SCAN", "program": "dft", "energy_above_hull_meV_per_atom": 58, "magnetic_order": "ferromagnetic", "kind_of_order_is_decided_in_this_method": false}, "notes_on_the_results": {"notes": ["No orbital moments are given, since the spins' response to spin–orbit coupling could not be solved. By its cubic symmetry the crystal has no anisotropy of second order.", "The remaining notes are on the crystal's structure and ground state.", "The magnetic order is undecided, since the lowest states are too close to rank with confidence. DFT often gives a metal weak moments that the real one lacks, so this one's may not be real."]}, "run_times": {"this_calculation": ["r²SCAN single point with force-theorem magnetic anisotropy, stopped by an error (19 atoms, 5×5×5 k-mesh, spin-polarised): 57 s on 16 vCPUs (Intel Xeon)."]}}